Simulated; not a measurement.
{"formula": "Lu2ZnO4", "space_group": "C2/m", "property": "infrared spectrum", "method": {"name": "r²SCAN, from the harmonic vibrations at Γ and the Born charges", "program": "dft", "known_error": "In our tests of r²SCAN on 200 measured infrared and Raman lines of 41 crystals, half of the frequencies were within 1.6% and nine in ten within 7%, soft ones worst, but no intensity was compared with a measurement."}, "notes": ["By symmetry, the optical modes are 14Ag + 7Bg, seen in Raman spectra alone; and 6Au + 12Bu, seen in infrared spectra alone.", "Only a few kinds of bond are examined in naming a mode's motion, so it may also stretch others.", "The lines are at their harmonic, transverse frequencies. Stability away from Γ wasn't calculated. Intensities are areas, averaged over directions and for a mole of the formula as it's written. A relative one has the largest as 100, and is null where symmetry forbids the line. Brackets give the direction of the field that is absorbed. Only the main shares of the kinetic energy are given.", "The remaining notes are on the crystal's structure and ground state.", "The gap in r²SCAN is typically 20 to 30% too narrow, by our tests."], "caution": "Some of these results are doubtful; see the notes after them.", "structure": {"cell": {"a": 13.191, "b": 3.449, "c": 9.628, "beta": 121.97}, "sites": [["Lu", "4i", 0.1124, 0, 0.4523], ["Lu", "4i", 0.3426, 0, 0.1866], ["Zn", "4i", 0.3508, 0, 0.7909], ["O", "4i", 0.0823, 0, 0.654], ["O", "4i", 0.2536, 0, 0.3692], ["O", "4i", 0.3001, 0, 0.9357], ["O", "4i", 0.4573, 0, 0.721]], "relaxed_in": "r²SCAN", "starting_structure": "a guess, made by putting other elements into a structure that a learned potential had relaxed, and scaling its cell"}, "values": {"infrared_active_lines": 18, "strongest_line_cm-1": 270, "its_intensity_km_per_mol": 645, "total_intensity_km_per_mol": 4447, "highest_polar_longitudinal_frequency_cm-1": 753, "lines": [{"frequency_cm-1": 58, "symmetry": "Bg", "relative_intensity": null, "raman_active": true, "kinetic_energy": "Zn 50%, Lu 45%"}, {"frequency_cm-1": 82, "symmetry": "Ag", "relative_intensity": null, "raman_active": true, "kinetic_energy": "Lu 65%, Zn 32%"}, {"frequency_cm-1": 85, "symmetry": "Au (∥ b)", "relative_intensity": 7, "raman_active": false, "kinetic_energy": "Zn 83%, Lu 15%"}, {"frequency_cm-1": 92, "symmetry": "Ag", "relative_intensity": null, "raman_active": true, "kinetic_energy": "Lu 65%, Zn 32%"}, {"frequency_cm-1": 95, "symmetry": "Bg", "relative_intensity": null, "raman_active": true, "kinetic_energy": "Zn 49%, Lu 46%"}, {"frequency_cm-1": 102, "symmetry": "Bu (⊥ b)", "relative_intensity": 2, "raman_active": false, "kinetic_energy": "Lu 66%, Zn 30%"}, {"frequency_cm-1": 107, "symmetry": "Bg", "relative_intensity": null, "raman_active": true, "kinetic_energy": "Lu 96%"}, {"frequency_cm-1": 108, "symmetry": "Au (∥ b)", "relative_intensity": 3, "raman_active": false, "kinetic_energy": "Lu 91%"}, {"frequency_cm-1": 132, "symmetry": "Ag", "relative_intensity": null, "raman_active": true, "kinetic_energy": "Lu 80%"}, {"frequency_cm-1": 132, "symmetry": "Bu (⊥ b)", "relative_intensity": 0, "raman_active": false, "kinetic_energy": "Lu 51%, Zn 45%"}, {"frequency_cm-1": 174, "symmetry": "Bu (⊥ b)", "relative_intensity": 14, "raman_active": false, "kinetic_energy": "Lu 71%, O 16%"}, {"frequency_cm-1": 179, "symmetry": "Ag", "relative_intensity": null, "raman_active": true, "kinetic_energy": "Lu 61%, Zn 32%"}, {"frequency_cm-1": 200, "symmetry": "Ag", "relative_intensity": null, "raman_active": true, "kinetic_energy": "Lu 86%"}, {"frequency_cm-1": 224, "symmetry": "Au (∥ b)", "relative_intensity": 93, "raman_active": false, "kinetic_energy": "O 89%"}, {"frequency_cm-1": 229, "symmetry": "Ag", "relative_intensity": null, "raman_active": true, "kinetic_energy": "Zn 41%, Lu 31%, O 28%"}, {"frequency_cm-1": 240, "symmetry": "Bu (⊥ b)", "relative_intensity": 50, "raman_active": false, "kinetic_energy": "Zn 39%, O 32%, Lu 29%"}, {"frequency_cm-1": 267, "symmetry": "Au (∥ b)", "relative_intensity": 69, "raman_active": false, "kinetic_energy": "O 95%"}, {"frequency_cm-1": 269, "symmetry": "Bg", "relative_intensity": null, "raman_active": true, "kinetic_energy": "O 97%"}, {"frequency_cm-1": 270, "symmetry": "Bu (⊥ b)", "relative_intensity": 100, "raman_active": false, "kinetic_energy": "O 86%"}, {"frequency_cm-1": 285, "symmetry": "Ag", "relative_intensity": null, "raman_active": true, "kinetic_energy": "O 92%"}, {"frequency_cm-1": 308, "symmetry": "Bu (⊥ b)", "relative_intensity": 44, "raman_active": false, "kinetic_energy": "O 77%, Zn 16%"}, {"frequency_cm-1": 318, "symmetry": "Bg", "relative_intensity": null, "raman_active": true, "kinetic_energy": "O 98%"}, {"frequency_cm-1": 331, "symmetry": "Bu (⊥ b)", "relative_intensity": 92, "raman_active": false, "kinetic_energy": "O 82%"}, {"frequency_cm-1": 332, "symmetry": "Ag", "relative_intensity": null, "raman_active": true, "kinetic_energy": "O 91%"}, {"frequency_cm-1": 356, "symmetry": "Ag", "relative_intensity": null, "raman_active": true, "kinetic_energy": "O 88%"}, {"frequency_cm-1": 377, "symmetry": "Bg", "relative_intensity": null, "raman_active": true, "kinetic_energy": "O 95%"}, {"frequency_cm-1": 398, "symmetry": "Au (∥ b)", "relative_intensity": 33, "raman_active": false, "kinetic_energy": "O 97%"}, {"frequency_cm-1": 407, "symmetry": "Bu (⊥ b)", "relative_intensity": 21, "raman_active": false, "kinetic_energy": "O 97%"}, {"frequency_cm-1": 447, "symmetry": "Ag", "relative_intensity": null, "raman_active": true, "kinetic_energy": "O 97%"}, {"frequency_cm-1": 459, "symmetry": "Bg", "relative_intensity": null, "raman_active": true, "kinetic_energy": "O 97%"}, {"frequency_cm-1": 472, "symmetry": "Au (∥ b)", "relative_intensity": 20, "raman_active": false, "kinetic_energy": "O 97%"}, {"frequency_cm-1": 479, "symmetry": "Ag", "relative_intensity": null, "raman_active": true, "kinetic_energy": "O 99%"}, {"frequency_cm-1": 523, "symmetry": "Bu (⊥ b)", "relative_intensity": 58, "raman_active": false, "kinetic_energy": "O 93%"}, {"frequency_cm-1": 543, "symmetry": "Bu (⊥ b)", "relative_intensity": 16, "raman_active": false, "kinetic_energy": "O 99%"}, {"frequency_cm-1": 625, "symmetry": "Ag", "relative_intensity": null, "raman_active": true, "kinetic_energy": "O 98%"}, {"frequency_cm-1": 644, "symmetry": "Bu (⊥ b)", "relative_intensity": 5, "raman_active": false, "kinetic_energy": "O 97%", "motion": "stretches Zn–O"}, {"frequency_cm-1": 649, "symmetry": "Ag", "relative_intensity": null, "raman_active": true, "kinetic_energy": "O 93%", "motion": "stretches Zn–O"}, {"frequency_cm-1": 689, "symmetry": "Bu (⊥ b)", "relative_intensity": 62, "raman_active": false, "kinetic_energy": "O 86%", "motion": "stretches Zn–O"}, {"frequency_cm-1": 710, "symmetry": "Ag", "relative_intensity": null, "raman_active": true, "kinetic_energy": "O 89%", "motion": "stretches Zn–O"}]}, "ground_state": {"method": "r²SCAN", "program": "dft", "energy_above_hull_meV_per_atom": 79, "magnetic_order": "none"}, "notes_on_the_results": {"notes": ["The second strongest line, at 224 cm⁻¹, is 93% as strong as the strongest, so a small error could make them change places.", "The Born charges, as means over directions and each element's atoms, are 3.55 for Lu, 1.93 for Zn and −2.26 for O. A line's dipole needn't follow from the mean Born charges, since their principal values run from 1.57 to 2.40 for Zn and from −3.00 to −1.67 for O.", "The remaining notes are on the crystal's structure and ground state.", "The crystal's relaxation moved far from the starting structure."]}, "run_times": {"this_property": ["r²SCAN DFPT Γ-point phonons, permittivity and Born charges with their ground state (14 atoms, 54 k-points, further k-points of its own for the field's response): 48 s on 16 vCPUs (AMD EPYC)."]}}